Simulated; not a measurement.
{"title": "Mg dissolved in tetragonal Mo₂N", "series": ["Guests in tetragonal Mo₂N, between the sites", "Guests in tetragonal Mo₂N, on the Mo site", "Mg in conducting nitrides, between the sites", "Mg in conducting nitrides, on a metal's site"], "method": "Plane-wave PAW DFT in our DFT code, in a neutral periodic cell of the ideal crystal, of fixed size, at 0 K, with no zero-point energy or spin–orbit coupling. The learned potential PET-OMat-S 1.0 proposed starting structures, and gives none of the values. r²SCAN relaxed them with quicker settings: a 2×2×2 k-mesh, a smearing of 0.2 eV, coarser grids, larger cores for a host's late metals, and plane waves that fade out around 390 eV. r²SCAN's energies are single points at those structures, on a 6×6×6 mesh (interpolated from a coarser one) with that cutoff at 510 eV and a search for lower electronic and magnetic states, and are extrapolated from a smearing of 0.1 eV to none. PBEsol, RPBE and optB86b-vdW gave single points on the coarse mesh, with spin only where r²SCAN has moments and with those structures stretched to each one's own lattice, and take r²SCAN's correction for the mesh.", "definitions": "A solution energy is that of putting one guest atom in the crystal, and is positive where that costs energy. The guest comes from hexagonal close-packed Mg. A removed host atom joins its own pure element (body-centred cubic Mo; N₂ gas), so energies for different sites aren't for one equilibrium. A relaxation volume is by how much the defect would swell the crystal at a fixed shape (which the bulk modulus also assumes), from the cell's pressure. The strain energy is roughly what that swelling would take off the solution energy, and hasn't been taken off.", "known_errors": "These solution energies haven't been checked against measurements. In tests, a final mesh 1.6 times as dense moved 9 solution energies by 0.03 eV on average (0.9% of their size, and 0.06 eV at most). Cells of twice the size moved 15 solution energies by 0.05 eV on average (1.4% of their size, and 0.19 eV at most). VASP in our DFT code's place moved 9 solution energies by 0.01 eV on average (0.3% of their size, and 0.03 eV at most).", "doubts": ["Some of these results are doubtful; see the notes after them."], "host": {"name": "tetragonal Mo₂N", "structure": "β-Mo₂N type, which is rock salt with ordered vacancies on half the nitrogen sites", "space_group": "I4_1/amd (141)", "r²SCAN lattice constants, Å": [4.254, 4.254, 7.929], "r²SCAN bulk modulus, GPa": 318, "supercell": "96 sites, at least 11.63 Å from their images", "formation energy, eV per atom": {"r²SCAN": -0.32, "PBEsol": -0.41, "RPBE": -0.14, "optB86b-vdW": -0.39}, "r²SCAN mean Bader charges, e": {"Mo": 0.79, "N": -1.57}}, "sites": {"on the Mo site": {"solution energy, eV": {"against pure Mo": {"r²SCAN": -0.98, "PBEsol": -0.64, "RPBE": -0.87, "optB86b-vdW": -0.76}}, "agreement": "r²SCAN, PBEsol, RPBE and optB86b-vdW put it from -0.98 to -0.64 eV, a spread of 35% of r²SCAN's value.", "in r²SCAN": {"guest's nearest atoms' distances, Å": {"N": [2.09, 2.13, 2.13]}, "guest's Bader charge, e": 1.65, "guest's Bader volume, Å³": 4.9, "guest's moment, μB": 0.0, "relaxation volume, Å³": 2.1, "those distances in the perfect crystal, Å": {"N": [2.09, 2.13, 2.13]}, "guest's distance from the site, Å": 0.1, "largest move of a host atom, Å": 0.22, "strain energy of the fixed cell, eV": 0.0, "atoms around the guest (x y z from it, Å)": "N 0.00 0.01 2.09; N 0.00 -2.13 0.16; N 0.00 2.13 0.18; Mo 0.00 2.18 -1.92; Mo 0.00 -2.18 -1.94; Mo -2.29 -0.01 -1.81; Mo 2.29 -0.01 -1.81; Mo -2.08 -0.02 2.18; Mo 2.09 -0.01 2.17; Mo -2.11 2.21 0.38; Mo 2.11 2.21 0.38; Mo -2.12 -2.22 0.38; Mo 2.12 -2.22 0.38; Mo 0.00 -2.16 2.23; Mo 0.00 2.14 2.27; N -2.13 2.09 -1.71; N 2.13 2.09 -1.71; N 2.13 -2.11 -1.70; N -2.13 -2.11 -1.70"}}, "added, as an interstitial": {"solution energy, eV": {"r²SCAN": 5.76, "PBEsol": 5.9, "RPBE": 5.43, "optB86b-vdW": 5.62}, "agreement": "r²SCAN, PBEsol, RPBE and optB86b-vdW put it from 5.43 to 5.90 eV, a spread of 8% of r²SCAN's value.", "in r²SCAN": {"form": "The guest lies off the sites, 0.98 Å from the nearest. Empty or shared site: Mo (1.0 Å from the guest). An atom of Mo (2.3 Å from the guest) lies off the sites, 2.24 Å from an atom of Mo.", "guest's nearest atoms' distances, Å": {"N": [2.2, 2.2, 2.24], "Mo": [2.34, 2.48, 2.59, 2.6, 2.6]}, "guest's Bader charge, e": 1.57, "guest's Bader volume, Å³": 4.6, "guest's moment, μB": 0.0, "relaxation volume, Å³": 18.9, "atoms around the guest (x y z from it, Å)": "N 1.98 -0.97 0.10; N -1.98 -0.97 0.10; N 0.00 -0.89 2.06; Mo 0.00 -2.32 0.32; Mo 0.00 1.42 -2.02; Mo 0.00 1.22 2.28; Mo 2.31 1.18 0.29; Mo -2.31 1.18 0.29; N -2.09 1.16 -1.81; N 2.09 1.16 -1.81; Mo 2.15 -1.00 -1.99; Mo -2.15 -1.00 -1.99; Mo -2.11 -0.96 2.18; Mo 2.11 -0.96 2.18; Mo 0.00 3.32 -0.04", "strain energy of the fixed cell, eV": 0.31}}}, "notes_on_the_results": {"doubts": ["With the quicker settings the perfect supercell distorts by itself, and gains 0.18 eV. Its defects may distort it differently, so their energies are uncertain by about that much.", "In r²SCAN this ideal crystal would gain by forming vacancies at any chemical potentials, so a real one probably differs from it, and nothing is given for an equilibrium.", "In r²SCAN the guest and a vacancy on the Mo sites still repel by 0.44 eV when 4.98 Å apart. If that comes from the cell's size, that site's solution, binding and activation energies are off by up to as much."]}, "run_times": ["r²SCAN relaxation of the perfect supercell, in our DFT code (96 atoms): 57 s on 16 vCPUs (AMD EPYC).", "r²SCAN single points at the full cutoff, on the fine mesh with a search for lower electronic states, and on the coarse mesh, in our DFT code, 5 runs (96 to 97 atoms): 766 to 3,504 s each on 16 vCPUs (AMD EPYC, Intel Xeon).", "single points in PBEsol, RPBE, optB86b-vdW, in our DFT code, 3 runs (96 to 97 atoms): 116 to 489 s each on 8 vCPUs (AMD EPYC, AMD EPYC 9755).", "relaxations of a reference crystal or molecule in each functional, in our DFT code, 8 runs (1 to 6 atoms): 6 to 93 s each on 8 vCPUs (AMD EPYC).", "a search for single sites' forms with the learned potential PET-OMat-S 1.0, which only proposes structures (96 atoms): 46 s on 4 vCPUs (Intel Xeon).", "r²SCAN relaxations of one site, in our DFT code (96 atoms): 143 s on 8 vCPUs (AMD EPYC).", "a search for forms and paths with the learned potential PET-OMat-S 1.0, which only proposes structures (97 atoms): 888 s on 8 vCPUs (Intel Xeon).", "a stretch of the search for the lowest path, which is many r²SCAN relaxations and elastic bands, in our DFT code, 7 runs (97 atoms): 1,530 to 4,324 s each on 16 vCPUs (AMD EPYC, Intel Xeon)."]}